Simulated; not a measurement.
{"material": "C2/c Lu₂SiO₅(11-1) on F-43m InSb(111)A", "family": "junctions of semiconductors and insulators", "design": {"substrate": "InSb", "film": "Lu2SiO5", "fit": 1}, "method": "One abrupt interface between two stoichiometric slabs in vacuum, at 0 K, with the film strained to the substrate. Indices are on the axes of each space group's standard setting. Each crystal was relaxed beforehand in r²SCAN+rVV10 in VASP. The learned potential PET-MAD ranked its faces and endings, and with D3 chose the arrangement, and but for magnetic metals and some other magnets set the film's thinning and inner displacements and each slab's far face, which DFT holds as they are. r²SCAN+rVV10 in our DFT code (PAW, 480 eV, dipole correction) relaxed up to 6 Å on each side of the interface, and the same atoms of each slab alone, for up to three pairs of endings. The values are those of the pair with the highest work of separation less the cost of its two cuts, which is the potential's less what the bare slabs gain in DFT. Band edges are those of the unstrained bulk crystals in HSE06, plus any spin–orbit shift, lined up by the atoms' potentials in each slab's middle, and followed to the interface along any field there. The spin–orbit shifts of InSb are HSE06's own, on that build. They're how far the whole zone's edges move, against the mean potential, when the coupling is turned on. The spin–orbit shifts of Lu₂SiO₅ are from r²SCAN in VASP. For Lu₂SiO₅, VASP's first run ended with a residual of over 0.02 in its density, so the shifts are a second's, which left the kinetic energy's density unmixed. A bare slab's levels follow its field only until a band edge reaches the Fermi level, but the dipole follows it all the way, as the joined cell's levels do.", "check_against_measurements": {"summary": "The valence offsets were compared with published measurements on 103 pairs, whatever face was measured, and the conduction offsets on 40, many of them derived from measured gaps. They were 0.91 and 0.93 eV off (root mean square). Half of the valence offsets were within 0.38 eV, but 19 missed by over 1 eV, and the worst by 3.9 eV. Sorted afterwards, those with a face that is said to be made neutral by a partly filled plane, or with a warning of a field, did no better than predicting no change, and those with a gap of over 6 eV were about 1.2 eV off. The work and the dipole are unchecked. About a fifth of the library was added after this comparison: most of its magnets, ordered alloys and semimetals, every crystal of over 24 atoms, and those with Pr, Nd or a noble gas.", "properties": {"valence offset": {"bar": "missed, with a mean error in a change of 0.92 eV, against a bar of 0.35 and 1.76 for predicting no change", "least_change_taken_as_resolved": "0.95 eV"}, "conduction offset": {"bar": "missed, with a mean error in a change of 0.70 eV, against a bar of 0.35 and 1.42 for predicting no change", "least_change_taken_as_resolved": "0.95 eV"}}}, "known_limit": "Where our DFT code holds a lanthanide's 4f shell in the core, it uses pslibrary's PAW files with an added f projector. That projector was set by agreement with VASP, so a repeat in VASP isn't wholly independent. Our DFT code often warns that a k-mesh, which is shifted off Γ, lacks the crystal's symmetry. For 107 bulk crystals with that warning, the HSE06 gaps were within 0.1 eV of VASP's. Its effect on the slabs is untested.", "warnings": ["The 4f electrons of Lu are held in the core, as for a trivalent atom, by pslibrary's PAW files with an added f projector that was set by agreement with VASP.", "Only those faces of Lu₂SiO₅ that have small cells were tried, so it may have one of lower energy.", "Nothing tests how far the two crystals would react in time, or whether this interface could be grown. Other faces, endings or oxygen contents can give very different values."], "caution": "Some of these results are doubtful; see the notes after them.", "substrate": {"formula": "InSb", "space_group": "F-43m", "lattice_lengths_A": [6.528, 6.528, 6.528], "face": "(111)A", "cells_in_the_ending": 4, "outer_planes_before_relaxing": "In₃, Sb₄ at 0.9 Å", "on_the_relaxed_bare_face": "each element's outermost atom lies at a depth of 0.0 Å for In and 0.0 Å for Sb", "hse06_gap_eV": 0.06, "r2scan_rvv10_gap_without_spin_orbit_coupling_eV": 0.09, "spin_orbit_coupling_included": true, "bare_ionisation_energy_eV": null, "bare_electron_affinity_eV": null}, "film": {"formula": "Lu2SiO5", "space_group": "C2/c", "lattice_lengths_A": null, "face": "(11-1)", "cells_in_the_ending": 1, "outer_planes_before_relaxing": "LuO₂, LuSiO₃ at 0.9 Å, Lu₂O at 1.6 Å, O₂ at 2.0 Å (the cut goes through a plane of LuO₃, and leaves it partly filled, with LuO₂)", "on_the_relaxed_bare_face": "each element's outermost atom lies at a depth of 0.0 Å for O, 0.3 Å for Lu and 0.8 Å for Si", "note": "The lattice lengths are the unstrained crystal's, and the bare levels the strained film's.", "hse06_gap_eV": 6.52, "r2scan_rvv10_gap_without_spin_orbit_coupling_eV": 5.37, "spin_orbit_coupling_included": true, "bare_ionisation_energy_eV": 7.36, "bare_electron_affinity_eV": 0.85}, "fit": null, "values": {"valence_offset_eV": -4.1, "conduction_offset_eV": 2.36, "work_of_separation_J_per_m2": 0.71, "shortest_distance_across_A": 2.31, "interface_dipole_eV": -1.02, "alignment": "straddling (type I), with the lower conduction edge in InSb and the higher valence edge in InSb"}, "standard_errors": {}, "definitions": {"valence_offset_eV": "The film's valence edge less the substrate's.", "conduction_offset_eV": "The film's conduction edge less the substrate's.", "work_of_separation_J_per_m2": "The energy to part the interface into two relaxed slabs, with the film still strained.", "shortest_distance_across_A": "The shortest distance between an atom of the substrate and one of the film.", "interface_dipole_eV": "How far joining raises the film's levels against the substrate's, from where a common vacuum level puts them."}, "search": ["the learned potential PET-MAD, with D3's dispersion, relaxed 32 placings of 2 pairs of endings, and has a work of separation of 0.75 J/m² for this one", "InSb(111)A is made neutral by a partly filled outer plane, and ends, before relaxing and in 4 cells of its face, in In₃, Sb₄ at 0.9 Å", "Lu₂SiO₅ ends, before relaxing and in one cell of its face, in LuO₂, LuSiO₃ at 0.9 Å, Lu₂O at 1.6 Å, O₂ at 2.0 Å (the cut goes through a plane of LuO₃, and leaves it partly filled, with LuO₂)"], "other_endings": ["in the same DFT with InSb ending in Sb, In₄ at 2.8 Å, which ranks 0.31 J/m² behind: valence offset −3.21 eV, conduction offset +3.24 eV, dipole −0.54 eV and work of separation 0.47 J/m², with a bare ionisation energy of 4.61 eV for InSb and O–Sb nearest across (its joined cell's furthest atom, of Sb, moved 2.95 Å; less sure, for a rearranged joined cell and a rearranged bare slab)"], "bonding": "shortest distance across 2.31 Å (O–In, the film's atom first); contacts within 1.17 times their covalent radii and 0.7 Å of both atoms' shortest: O–In 3.4 per nm² at 2.31–2.41 Å, Lu–Sb 3.4 per nm² at 3.10–3.49 Å", "structure": {"cell_A": [[9.231, 0.0, 0.0], [0.0, 15.989, 0.0], [0.0, 0.0, 60.48]], "symbols": "In Sb Sb Sb Sb In In In In Sb Sb Sb Sb In In In In Sb Sb Sb Sb In In In In Sb Sb Sb Sb In In In In Sb Sb Sb Sb In In In In Sb Sb Sb Sb In In In In Sb Sb Sb Sb In In In In Sb Sb Sb Sb In In In In Sb Sb Sb Sb In In In In Sb Sb Sb Sb In In In In Sb Sb Sb Sb In In In In Sb Sb Sb Sb In In In O O Lu O O Lu O Si O Lu Lu O O O Si O O Si O O O Lu Lu O Si O Lu O O Lu O O O O Lu O O Lu O Si O Lu Lu O O O Si O O Si O O O Lu Lu O Si O Lu O O Lu O O O O Lu O O Lu O Si O Lu Lu O O O Si O O Si O O O Lu Lu O Si O Lu O O Lu O O O O Lu O O Lu O Si O Lu Lu O O O Si O O Si O O O Lu Lu O Si O Lu O O Lu O O O O Lu O O Lu O Si O Lu Lu O O O Si O O Si O O O Lu Lu O Si O Lu O O Lu O O O O Lu O O Lu O Si O Lu Lu O O O Si O O Si O O O Lu Lu O Si O Lu O O Lu O O O O Lu O O Lu O Si O Lu Lu O O O Si O O Si O O O Lu Lu O Si O Lu O O Lu O O O O Lu O O Lu O Si O Lu Lu O O O Si O O Si O O O Lu Lu O Si O Lu O O Lu O O", "substrate_atoms": 96, "positions_from_the_learned_potential_A": [[4.57, 8.01, 7.71], [4.62, 7.98, 10.65], [6.94, 3.99, 10.24], [0.0, 7.96, 10.25], [2.29, 4.0, 10.25], [2.42, 1.38, 11.31], [9.23, 5.32, 11.29], [6.81, 1.38, 11.31], [4.62, 5.19, 11.3], [2.31, 1.33, 14.16], [0.0, 5.33, 14.16], [6.92, 1.33, 14.16], [4.62, 5.33, 14.16], [4.62, 2.66, 15.1], [2.31, 6.66, 15.1], [0.0, 2.66, 15.1], [6.92, 6.66, 15.1], [4.62, 2.66, 17.93], [2.31, 6.66, 17.93], [0.0, 2.66, 17.93], [6.92, 6.66, 17.93], [6.92, 4.0, 18.87], [4.62, 7.99, 18.87], [2.31, 4.0, 18.87], [0.0, 7.99, 18.87], [6.92, 4.0, 21.7], [4.62, 7.99, 21.7], [2.31, 4.0, 21.7], [0.0, 7.99, 21.7], [0.0, 5.33, 22.64], [2.31, 1.33, 22.64], [4.62, 5.33, 22.64], [6.92, 1.33, 22.64], [9.16, 5.29, 25.46], [2.25, 1.39, 25.47], [4.47, 5.26, 25.41], [7.04, 1.35, 25.47], [2.19, 6.75, 26.28], [4.66, 2.58, 26.33], [6.8, 6.64, 26.19], [0.03, 2.72, 26.74], [2.24, 7.17, 29.07], [4.69, 2.46, 29.14], [6.05, 6.81, 28.86], [0.2, 2.92, 29.7], [6.81, 4.19, 29.64], [8.59, 7.8, 29.27], [2.75, 4.46, 29.63], [9.19, 0.01, 7.71], [0.0, 15.98, 10.65], [2.33, 11.99, 10.24], [4.62, 15.96, 10.25], [6.9, 11.99, 10.25], [7.04, 9.38, 11.31], [4.61, 13.31, 11.29], [2.2, 9.38, 11.31], [0.0, 13.18, 11.3], [6.92, 9.33, 14.16], [4.62, 13.32, 14.16], [2.31, 9.33, 14.16], [0.0, 13.32, 14.16], [0.0, 10.66, 15.1], [6.92, 14.66, 15.1], [4.62, 10.66, 15.1], [2.31, 14.66, 15.1], [0.0, 10.66, 17.93], [6.92, 14.66, 17.93], [4.62, 10.66, 17.93], [2.31, 14.66, 17.93], [2.31, 11.99, 18.87], [0.0, 15.99, 18.87], [6.92, 11.99, 18.87], [4.62, 15.99, 18.87], [2.31, 11.99, 21.7], [0.0, 15.99, 21.7], [6.92, 11.99, 21.7], [4.62, 15.99, 21.7], [4.62, 13.32, 22.64], [6.92, 9.33, 22.64], [0.0, 13.32, 22.64], [2.31, 9.33, 22.64], [4.59, 13.29, 25.46], [7.02, 9.36, 25.44], [0.02, 13.29, 25.45], [2.34, 9.41, 25.43], [6.92, 14.62, 26.3], [0.07, 10.68, 26.6], [2.29, 14.71, 26.35], [4.7, 10.61, 26.45], [7.39, 14.74, 29.05], [0.11, 10.71, 29.54], [2.22, 14.81, 29.17], [4.76, 10.09, 29.23], [2.91, 12.13, 29.59], [4.86, 15.61, 29.9], [6.72, 12.05, 29.58], [6.55, 4.95, 52.77], [1.83, 7.46, 52.66], [4.53, 4.35, 52.42], [8.37, 7.91, 52.11], [0.11, 5.47, 51.89], [6.49, 6.99, 51.95], [2.86, 3.1, 52.04], [0.48, 7.03, 51.89], [4.39, 6.16, 51.5], [7.93, 4.14, 51.21], [3.16, 7.94, 51.13], [5.28, 0.83, 51.26], [5.34, 3.53, 50.65], [0.51, 3.0, 50.61], [2.12, 3.15, 50.62], [0.97, 7.39, 50.3], [6.87, 5.89, 50.18], [5.79, 2.0, 50.22], [7.4, 2.15, 50.15], [2.5, 1.72, 49.81], [2.57, 4.45, 49.71], [4.62, 5.24, 49.29], [0.07, 1.23, 49.37], [3.5, 7.06, 49.07], [7.42, 6.25, 48.67], [5.24, 1.78, 48.71], [1.52, 6.11, 48.61], [7.7, 7.81, 48.49], [8.71, 5.29, 48.48], [3.38, 0.91, 47.95], [6.19, 5.68, 47.78], [1.35, 8.06, 47.66], [8.83, 2.16, 47.43], [3.98, 4.53, 47.28], [6.76, 1.34, 47.16], [1.45, 4.94, 46.65], [2.52, 2.43, 46.59], [8.64, 4.13, 46.57], [4.95, 8.25, 46.53], [2.76, 4.01, 46.38], [6.67, 3.19, 46.04], [0.88, 1.06, 45.83], [5.55, 4.99, 45.78], [7.62, 5.85, 45.55], [7.66, 0.59, 45.3], [2.79, 8.14, 45.05], [4.41, 8.21, 45.0], [3.25, 4.37, 44.85], [0.02, 2.97, 44.82], [8.09, 7.12, 44.68], [0.47, 7.2, 44.63], [4.84, 6.75, 44.38], [4.87, 1.49, 44.13], [6.95, 2.35, 43.9], [2.38, 6.28, 43.85], [5.83, 4.16, 43.64], [0.51, 3.34, 43.3], [7.55, 7.08, 43.15], [3.86, 3.21, 43.11], [0.75, 4.91, 43.08], [1.82, 2.4, 43.03], [5.74, 6.01, 42.51], [8.52, 2.81, 42.4], [3.67, 5.18, 42.24], [1.94, 7.28, 42.02], [6.32, 1.65, 41.87], [9.1, 6.46, 41.75], [3.8, 2.06, 41.24], [4.86, 7.55, 41.18], [1.75, 1.25, 41.16], [7.3, 5.37, 41.11], [5.1, 1.13, 40.97], [9.01, 8.3, 40.62], [3.23, 6.17, 40.42], [7.89, 2.11, 40.36], [0.73, 2.97, 40.14], [0.77, 5.7, 39.89], [5.14, 5.26, 39.64], [6.75, 5.34, 39.59], [5.59, 1.49, 39.44], [2.36, 8.09, 39.41], [1.2, 4.24, 39.26], [2.81, 4.32, 39.21], [7.18, 3.87, 38.97], [7.21, 6.61, 38.71], [0.06, 7.47, 38.49], [4.73, 3.41, 38.44], [8.17, 1.28, 38.22], [2.85, 8.45, 37.88], [0.66, 4.2, 37.74], [6.21, 8.33, 37.69], [3.09, 2.04, 37.67], [4.16, 7.52, 37.61], [8.09, 3.13, 37.1], [1.63, 7.93, 36.99], [6.01, 2.28, 36.8], [4.27, 4.4, 36.58], [8.65, 6.78, 36.43], [2.22, 3.56, 36.35], [6.15, 7.19, 35.72], [7.12, 4.64, 35.75], [4.11, 6.37, 35.66], [0.35, 2.68, 35.59], [7.44, 6.2, 35.54], [2.13, 5.43, 35.19], [5.5, 3.23, 34.93], [0.99, 7.27, 34.94], [3.04, 8.06, 34.58], [3.1, 2.77, 34.48], [7.42, 2.32, 34.09], [9.03, 2.47, 34.08], [7.97, 6.52, 34.01], [4.68, 5.07, 33.89], [3.44, 1.34, 33.67], [5.06, 1.47, 33.62], [0.27, 0.97, 33.63], [0.33, 3.7, 33.13], [2.41, 4.54, 33.21], [6.85, 0.28, 33.23], [1.27, 6.36, 32.74], [5.14, 5.5, 32.33], [2.69, 1.39, 32.26], [8.52, 5.48, 32.19], [5.43, 7.07, 32.35], [6.5, 4.68, 31.9], [1.2, 8.26, 31.76], [3.77, 4.96, 31.58], [8.32, 7.57, 31.51], [6.55, 12.95, 52.77], [1.83, 15.45, 52.66], [4.53, 12.35, 52.42], [8.37, 15.9, 52.11], [0.11, 13.46, 51.89], [6.49, 14.98, 51.95], [2.86, 11.1, 52.04], [0.48, 15.02, 51.89], [4.39, 14.16, 51.5], [7.93, 12.13, 51.21], [3.16, 15.94, 51.13], [5.28, 8.83, 51.26], [5.34, 11.52, 50.65], [0.51, 11.0, 50.61], [2.12, 11.14, 50.62], [0.97, 15.38, 50.3], [6.87, 13.88, 50.18], [5.79, 9.99, 50.22], [7.4, 10.15, 50.15], [2.5, 9.71, 49.81], [2.57, 12.44, 49.71], [4.62, 13.24, 49.29], [0.07, 9.22, 49.37], [3.5, 15.05, 49.07], [7.42, 14.24, 48.67], [5.24, 9.77, 48.71], [1.52, 14.11, 48.61], [7.7, 15.81, 48.49], [8.71, 13.28, 48.48], [3.38, 8.91, 47.95], [6.19, 13.67, 47.78], [1.35, 0.07, 47.66], [8.83, 10.16, 47.43], [3.98, 12.52, 47.28], [6.76, 9.33, 47.16], [1.45, 12.93, 46.65], [2.52, 10.42, 46.59], [8.64, 12.12, 46.57], [4.95, 0.26, 46.53], [2.76, 12.0, 46.38], [6.67, 11.18, 46.04], [0.88, 9.05, 45.83], [5.55, 12.99, 45.78], [7.62, 13.84, 45.55], [7.66, 8.58, 45.3], [2.79, 0.14, 45.05], [4.41, 0.22, 45.0], [3.25, 12.36, 44.85], [0.02, 10.97, 44.82], [8.09, 15.11, 44.68], [0.47, 15.19, 44.63], [4.84, 14.74, 44.38], [4.87, 9.49, 44.13], [6.95, 10.34, 43.9], [2.38, 14.28, 43.85], [5.83, 12.15, 43.64], [0.51, 11.33, 43.3], [7.55, 15.08, 43.15], [3.86, 11.21, 43.11], [0.75, 12.91, 43.08], [1.82, 10.4, 43.03], [5.74, 14.0, 42.51], [8.52, 10.81, 42.4], [3.67, 13.18, 42.24], [1.94, 15.27, 42.02], [6.32, 9.64, 41.87], [9.1, 14.45, 41.75], [3.8, 10.06, 41.24], [4.86, 15.54, 41.18], [1.75, 9.25, 41.16], [7.3, 13.37, 41.11], [5.1, 9.12, 40.97], [9.01, 0.31, 40.62], [3.23, 14.17, 40.42], [7.89, 10.11, 40.36], [0.73, 10.96, 40.14], [0.77, 13.7, 39.89], [5.14, 13.25, 39.64], [6.75, 13.33, 39.59], [5.59, 9.48, 39.44], [2.36, 0.1, 39.41], [1.2, 12.24, 39.26], [2.81, 12.31, 39.21], [7.18, 11.87, 38.97], [7.21, 14.6, 38.71], [0.06, 15.46, 38.49], [4.73, 11.4, 38.44], [8.17, 9.27, 38.22], [2.85, 0.46, 37.88], [0.66, 12.2, 37.74], [6.21, 0.33, 37.69], [3.09, 10.03, 37.67], [4.16, 15.51, 37.61], [8.09, 11.12, 37.1], [1.63, 15.92, 36.99], [6.01, 10.28, 36.81], [4.26, 12.42, 36.6], [8.63, 14.82, 36.42], [2.23, 11.57, 36.36], [6.15, 15.22, 35.66], [7.08, 12.66, 35.86], [4.09, 14.37, 35.68], [0.37, 10.71, 35.55], [7.43, 14.19, 35.56], [2.12, 13.42, 35.17], [5.52, 11.26, 34.95], [0.98, 15.26, 34.91], [3.05, 0.04, 34.59], [3.16, 10.81, 34.52], [7.42, 10.39, 34.08], [9.03, 10.5, 34.04], [7.94, 14.42, 34.02], [4.74, 13.17, 33.9], [3.51, 9.38, 33.71], [5.12, 9.48, 33.69], [0.23, 8.97, 33.6], [0.33, 11.7, 33.06], [2.35, 12.54, 33.2], [6.91, 8.35, 33.09], [1.23, 14.38, 32.69], [5.11, 13.43, 32.3], [2.76, 9.53, 32.31], [8.47, 13.54, 32.11], [5.28, 15.04, 32.08], [6.48, 12.64, 31.9], [0.97, 0.29, 31.64], [3.77, 12.8, 31.6], [8.15, 15.63, 31.69]], "relaxed_positions_A": [[4.57, 8.01, 7.71], [4.62, 7.98, 10.65], [6.94, 3.99, 10.24], [0.0, 7.96, 10.25], [2.29, 4.0, 10.25], [2.42, 1.38, 11.31], [9.23, 5.32, 11.29], [6.81, 1.38, 11.31], [4.62, 5.19, 11.3], [2.31, 1.33, 14.16], [0.0, 5.33, 14.16], [6.92, 1.33, 14.16], [4.62, 5.33, 14.16], [4.62, 2.66, 15.1], [2.31, 6.66, 15.1], [0.0, 2.66, 15.1], [6.92, 6.66, 15.1], [4.62, 2.66, 17.93], [2.31, 6.66, 17.93], [0.0, 2.66, 17.93], [6.92, 6.66, 17.93], [6.92, 4.0, 18.87], [4.62, 7.99, 18.87], [2.31, 4.0, 18.87], [0.0, 7.99, 18.87], [6.92, 4.0, 21.7], [4.62, 7.99, 21.7], [2.31, 4.0, 21.7], [0.0, 7.99, 21.7], [0.0, 5.33, 22.64], [2.31, 1.33, 22.64], [4.62, 5.33, 22.64], [6.92, 1.33, 22.64], [9.15, 5.26, 25.49], [2.27, 1.37, 25.49], [4.49, 5.24, 25.42], [7.04, 1.31, 25.49], [2.21, 6.7, 26.27], [4.67, 2.55, 26.38], [6.79, 6.61, 26.26], [0.04, 2.68, 26.72], [2.28, 7.12, 29.09], [4.69, 2.47, 29.22], [6.04, 6.8, 28.96], [0.19, 2.84, 29.68], [6.86, 4.18, 29.67], [8.6, 7.77, 29.28], [2.68, 4.41, 29.66], [9.19, 0.01, 7.71], [0.0, 15.98, 10.65], [2.33, 11.99, 10.24], [4.62, 15.96, 10.25], [6.9, 11.99, 10.25], [7.04, 9.38, 11.31], [4.61, 13.31, 11.29], [2.2, 9.38, 11.31], [0.0, 13.18, 11.3], [6.92, 9.33, 14.16], [4.62, 13.32, 14.16], [2.31, 9.33, 14.16], [0.0, 13.32, 14.16], [0.0, 10.66, 15.1], [6.92, 14.66, 15.1], [4.62, 10.66, 15.1], [2.31, 14.66, 15.1], [0.0, 10.66, 17.93], [6.92, 14.66, 17.93], [4.62, 10.66, 17.93], [2.31, 14.66, 17.93], [2.31, 11.99, 18.87], [0.0, 15.99, 18.87], [6.92, 11.99, 18.87], [4.62, 15.99, 18.87], [2.31, 11.99, 21.7], [0.0, 15.99, 21.7], [6.92, 11.99, 21.7], [4.62, 15.99, 21.7], [4.62, 13.32, 22.64], [6.92, 9.33, 22.64], [0.0, 13.32, 22.64], [2.31, 9.33, 22.64], [4.57, 13.26, 25.47], [7.01, 9.32, 25.46], [0.0, 13.27, 25.46], [2.34, 9.38, 25.45], [6.88, 14.59, 26.32], [0.06, 10.65, 26.57], [2.28, 14.69, 26.36], [4.7, 10.59, 26.47], [7.42, 14.76, 29.06], [0.12, 10.68, 29.52], [2.2, 14.81, 29.2], [4.75, 10.14, 29.29], [2.86, 12.13, 29.61], [4.86, 15.61, 29.88], [6.75, 12.07, 29.58], [6.54, 4.99, 52.73], [1.82, 7.49, 52.63], [4.52, 4.39, 52.38], [8.36, 7.94, 52.07], [0.1, 5.5, 51.85], [6.48, 7.02, 51.91], [2.84, 3.14, 52.01], [0.47, 7.06, 51.85], [4.38, 6.2, 51.46], [7.92, 4.18, 51.17], [3.15, 7.98, 51.09], [5.27, 0.87, 51.22], [5.33, 3.56, 50.62], [0.49, 3.04, 50.58], [2.11, 3.18, 50.58], [0.96, 7.42, 50.26], [6.86, 5.92, 50.14], [5.78, 2.03, 50.18], [7.39, 2.19, 50.11], [2.49, 1.76, 49.77], [2.56, 4.48, 49.67], [4.61, 5.28, 49.25], [0.06, 1.26, 49.33], [3.49, 7.09, 49.03], [7.4, 6.29, 48.63], [5.23, 1.81, 48.67], [1.51, 6.15, 48.57], [7.69, 7.85, 48.46], [8.7, 5.32, 48.44], [3.37, 0.95, 47.91], [6.18, 5.71, 47.75], [1.34, 8.1, 47.62], [8.82, 2.2, 47.4], [3.97, 4.56, 47.24], [6.74, 1.38, 47.12], [1.44, 4.98, 46.61], [2.5, 2.46, 46.55], [8.62, 4.17, 46.53], [4.94, 8.29, 46.49], [2.74, 4.04, 46.34], [6.66, 3.22, 46.0], [0.87, 1.09, 45.79], [5.54, 5.03, 45.74], [7.61, 5.88, 45.51], [7.64, 0.62, 45.26], [2.78, 8.17, 45.01], [4.39, 8.25, 44.96], [3.24, 4.4, 44.82], [0.01, 3.01, 44.78], [8.08, 7.16, 44.64], [0.46, 7.23, 44.59], [4.83, 6.79, 44.34], [4.86, 1.53, 44.09], [6.94, 2.38, 43.86], [2.37, 6.32, 43.81], [5.82, 4.19, 43.6], [0.5, 3.37, 43.26], [7.54, 7.12, 43.11], [3.85, 3.25, 43.07], [0.74, 4.95, 43.05], [1.8, 2.44, 42.99], [5.73, 6.04, 42.48], [8.5, 2.85, 42.36], [3.66, 5.22, 42.21], [1.93, 7.31, 41.98], [6.31, 1.69, 41.83], [9.09, 6.49, 41.71], [3.78, 2.1, 41.2], [4.85, 7.58, 41.14], [1.73, 1.29, 41.12], [7.28, 5.41, 41.08], [5.09, 1.16, 40.93], [9.0, 8.34, 40.58], [3.22, 6.21, 40.38], [7.88, 2.15, 40.33], [0.72, 3.0, 40.1], [0.76, 5.74, 39.85], [5.13, 5.29, 39.6], [6.74, 5.37, 39.55], [5.58, 1.52, 39.4], [2.35, 8.13, 39.37], [1.19, 4.28, 39.23], [2.8, 4.35, 39.18], [7.17, 3.91, 38.93], [7.2, 6.64, 38.67], [0.05, 7.5, 38.45], [4.71, 3.44, 38.4], [8.16, 1.31, 38.19], [2.84, 8.49, 37.85], [0.65, 4.24, 37.7], [6.19, 8.36, 37.66], [3.08, 2.07, 37.63], [4.15, 7.55, 37.58], [8.07, 3.16, 37.06], [1.62, 7.96, 36.95], [6.0, 2.32, 36.8], [4.26, 4.43, 36.58], [8.67, 6.81, 36.43], [2.22, 3.61, 36.34], [6.15, 7.19, 35.75], [7.12, 4.66, 35.75], [4.11, 6.38, 35.66], [0.36, 2.74, 35.6], [7.44, 6.22, 35.55], [2.14, 5.46, 35.19], [5.51, 3.25, 34.94], [1.0, 7.28, 34.93], [3.06, 8.07, 34.6], [3.09, 2.8, 34.49], [7.43, 2.32, 34.13], [9.04, 2.49, 34.09], [7.98, 6.56, 34.03], [4.69, 5.08, 33.95], [3.45, 1.35, 33.7], [5.07, 1.5, 33.68], [0.32, 1.0, 33.67], [0.34, 3.74, 33.15], [2.42, 4.58, 33.23], [6.84, 0.3, 33.25], [1.27, 6.38, 32.78], [5.15, 5.5, 32.39], [2.71, 1.37, 32.28], [8.51, 5.51, 32.25], [5.47, 7.07, 32.43], [6.52, 4.68, 32.0], [1.2, 8.25, 31.77], [3.79, 4.97, 31.64], [8.33, 7.57, 31.56], [6.54, 12.98, 52.73], [1.82, 15.49, 52.63], [4.52, 12.38, 52.38], [8.36, 15.94, 52.07], [0.1, 13.5, 51.85], [6.48, 15.02, 51.91], [2.84, 11.14, 52.01], [0.47, 15.06, 51.85], [4.38, 14.19, 51.46], [7.92, 12.17, 51.17], [3.15, 15.97, 51.09], [5.27, 8.86, 51.22], [5.33, 11.56, 50.62], [0.49, 11.03, 50.58], [2.11, 11.18, 50.58], [0.96, 15.42, 50.26], [6.86, 13.92, 50.14], [5.78, 10.03, 50.18], [7.39, 10.18, 50.11], [2.49, 9.75, 49.77], [2.56, 12.48, 49.67], [4.61, 13.27, 49.25], [0.06, 9.26, 49.33], [3.49, 15.09, 49.03], [7.4, 14.28, 48.63], [5.23, 9.81, 48.67], [1.51, 14.14, 48.57], [7.69, 15.84, 48.46], [8.7, 13.32, 48.44], [3.37, 8.94, 47.91], [6.18, 13.71, 47.75], [1.34, 0.1, 47.62], [8.82, 10.19, 47.4], [3.97, 12.56, 47.24], [6.74, 9.37, 47.12], [1.44, 12.97, 46.61], [2.5, 10.46, 46.55], [8.62, 12.16, 46.53], [4.94, 0.29, 46.49], [2.74, 12.04, 46.34], [6.66, 11.22, 46.0], [0.87, 9.09, 45.79], [5.54, 13.02, 45.74], [7.61, 13.88, 45.51], [7.64, 8.62, 45.26], [2.78, 0.18, 45.01], [4.39, 0.26, 44.96], [3.24, 12.4, 44.82], [0.01, 11.0, 44.78], [8.08, 15.15, 44.64], [0.46, 15.23, 44.59], [4.83, 14.78, 44.34], [4.86, 9.52, 44.09], [6.94, 10.38, 43.86], [2.37, 14.31, 43.81], [5.82, 12.19, 43.6], [0.5, 11.37, 43.26], [7.54, 15.11, 43.11], [3.85, 11.24, 43.07], [0.74, 12.94, 43.05], [1.8, 10.43, 42.99], [5.73, 14.04, 42.48], [8.5, 10.84, 42.36], [3.66, 13.21, 42.21], [1.93, 15.31, 41.98], [6.31, 9.68, 41.83], [9.09, 14.49, 41.71], [3.78, 10.09, 41.2], [4.85, 15.58, 41.14], [1.73, 9.28, 41.12], [7.28, 13.4, 41.08], [5.09, 9.16, 40.93], [9.0, 0.34, 40.58], [3.22, 14.2, 40.38], [7.88, 10.14, 40.33], [0.72, 11.0, 40.1], [0.76, 13.74, 39.85], [5.13, 13.29, 39.6], [6.74, 13.37, 39.55], [5.58, 9.52, 39.4], [2.35, 0.13, 39.37], [1.19, 12.27, 39.23], [2.8, 12.35, 39.18], [7.17, 11.9, 38.93], [7.2, 14.64, 38.67], [0.05, 15.5, 38.45], [4.71, 11.44, 38.4], [8.16, 9.31, 38.19], [2.84, 0.49, 37.85], [0.65, 12.23, 37.7], [6.19, 0.37, 37.66], [3.08, 10.07, 37.63], [4.15, 15.55, 37.58], [8.07, 11.16, 37.06], [1.62, 15.96, 36.95], [6.0, 10.32, 36.8], [4.26, 12.44, 36.59], [8.65, 14.84, 36.42], [2.23, 11.61, 36.34], [6.14, 15.24, 35.69], [7.08, 12.68, 35.85], [4.09, 14.38, 35.68], [0.38, 10.74, 35.56], [7.43, 14.22, 35.57], [2.14, 13.45, 35.18], [5.52, 11.28, 34.95], [1.0, 15.27, 34.9], [3.06, 0.04, 34.61], [3.16, 10.83, 34.52], [7.43, 10.4, 34.12], [9.05, 10.52, 34.06], [7.94, 14.46, 34.04], [4.75, 13.18, 33.95], [3.51, 9.38, 33.73], [5.13, 9.5, 33.72], [0.26, 8.99, 33.61], [0.35, 11.73, 33.09], [2.36, 12.6, 33.22], [6.93, 8.37, 33.11], [1.22, 14.4, 32.74], [5.13, 13.46, 32.35], [2.76, 9.49, 32.33], [8.48, 13.59, 32.16], [5.32, 15.07, 32.16], [6.51, 12.69, 31.97], [0.98, 0.31, 31.68], [3.78, 12.85, 31.65], [8.18, 15.66, 31.77]], "largest_force_eV_per_A": 0.043}, "notes_on_the_results": {"warnings": ["The slab of InSb carries a field, by which its levels are put 0.26 eV lower at the interface than in its middle. The values are less sure for that.", "Alone, the slab of InSb has states deep in its gap, as a face that isn't fully reconstructed does. Its bare levels, the dipole and the work may therefore be far from a real surface's, and so may the line-up where the crystals hardly bond.", "Spin–orbit coupling may close or invert InSb's gap, so its edges may be out by a few tenths of an eV.", "Lu₂SiO₅'s bare levels, and so the dipole, are those of its partly filled plane, and may be far from a real surface's. So may the line-up, where the crystals hardly bond.", "The joined cell has next to no gap in r²SCAN, so the offsets depend on how the states there are filled.", "The comparison with measurements had no search of the whole zone, and took every spin–orbit shift from r²SCAN, so it doesn't test how the edges of InSb are found here."], "why_null": "Values of bare_ionisation_energy_eV, bare_electron_affinity_eV, lattice_lengths_A and fit that aren't known to be sound are left out."}, "run_times": ["structure search with the learned potential PET-MAD and D3 (352 atoms): 1,041 s on 16 vCPUs (Intel Xeon).", "r²SCAN+rVV10 potentials and edges of a bulk crystal in our DFT code (2 atoms): 5 s on 16 vCPUs (AMD EPYC).", "HSE06 band edges of a bulk crystal in our DFT code (2 atoms): 6 s on 16 vCPUs (AMD EPYC).", "r²SCAN+rVV10 potentials and edges of a bulk crystal in our DFT code (32 atoms): 26 s on 16 vCPUs (AMD EPYC).", "HSE06 band edges of a bulk crystal in our DFT code (32 atoms): 62 s on 60 vCPUs (AMD EPYC).", "r²SCAN+rVV10 relaxation of a slab in our DFT code, 3 runs (352 atoms): 7,960 to 11,580 s each on 60 vCPUs (Intel Xeon).", "r²SCAN+rVV10 single point of a slab in our DFT code, 2 runs (352 atoms): 2,647 to 2,752 s each on 60 vCPUs (Intel Xeon).", "r²SCAN+rVV10 relaxation of a slab in our DFT code, 2 runs (96 atoms): 310 to 614 s each on 16 vCPUs (Intel Xeon).", "r²SCAN+rVV10 single point of a slab in our DFT code, 2 runs (96 atoms): 136 to 227 s each on 16 vCPUs (Intel Xeon).", "r²SCAN+rVV10 relaxation of a slab in our DFT code (256 atoms): 3,366 s on 16 vCPUs (Intel Xeon).", "r²SCAN+rVV10 single point of a slab in our DFT code (256 atoms): 804 s on 16 vCPUs (AMD EPYC).", "HSE06 band edges of InSb, at listed points and over the zone, in our DFT code (2 atoms): 8 s on 16 vCPUs (AMD EPYC).", "HSE06 band edges of InSb over the zone, without and with spin–orbit coupling, each started from r²SCAN, in our DFT code (2 atoms): 74 s on 16 vCPUs (Intel Xeon).", "HSE06 band edges of Lu₂SiO₅, at listed points and over the zone, in our DFT code (32 atoms): 18 s on 16 vCPUs (AMD EPYC)."]}